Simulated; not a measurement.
{"formula": "Rh5In2As", "space_group": "Pbam", "property": "plasma frequency and Fermi velocity", "method": {"name": "r²SCAN", "program": "The DFT code and BoltzTraP2 26.3.1", "known_error": "In our tests on 28 metals, its plasma frequencies missed the measured ones by 13% in the median and were mostly too high, most of all in the magnets Fe and FeSn, at 1.7 and 2.6 times the measured."}, "notes": ["BoltzTraP2 interpolated the bands from 392 irreducible k-points. The sums over the Fermi surface are at 300 K, without spin–orbit coupling. The plasma frequency is Drude's, unscreened. All electrons are taken to have one mean free path λ, which isn't calculated. Correlations that make electrons heavier are left out."], "values": {"plasma_frequency_eV": 2.46, "rms_fermi_velocity_1e5_m_per_s": 2.13, "resistivity_times_mean_free_path_1e-16_ohm_m2": 19.3, "lowest_plasma_frequency_eV": 2.0, "highest_plasma_frequency_eV": 3.12, "resistivity_times_mean_free_path_along_best_axis_1e-16_ohm_m2": 12.7, "resistivity_times_mean_free_path_along_worst_axis_1e-16_ohm_m2": 27.8}, "structure": {"cell": {"a": 5.537, "b": 10.536, "c": 4.198}, "sites": [["Rh", "2a", 0, 0, 0], ["Rh", "4g", 0.1079, 0.2732, 0], ["Rh", "4h", 0.1628, 0.5991, 0.5], ["In", "4h", 0.1338, 0.8534, 0.5], ["As", "2c", 0, 0.5, 0]], "relaxed_in": "r²SCAN", "starting_structure": "a guess, made by putting other elements into another crystal's structure, and relaxing or resizing it with learned potentials"}, "ground_state": {"method": "r²SCAN", "program": "dft", "energy_above_hull_meV_per_atom": 71, "magnetic_order": "none"}, "notes_on_the_results": {"notes": ["The plasma frequency is 3.12 eV along c, 2.09 along b and 2.00 along a, with a root mean square of 2.46. On their own k-mesh, these sums have 0.78 states per eV and atom at the Fermi level.", "The resistivity times λ is 12.7 × 10⁻¹⁶ Ω m² along c, 24.5 along b and 27.8 along a, with a harmonic mean of 19.3."]}, "run_times": {"this_property": ["r²SCAN single point with band energies, 5 runs (16 atoms, 192 k-points): from 20 s (bands at 64 k-points) to 54 s (bands at 320 k-points) on 16 vCPUs (Intel Xeon), summing to 2.8 min.", "BoltzTraP2, band interpolation and Boltzmann transport, 3 runs (16 atoms, 8 bands): from 3 s (64 irreducible k-points) to 4 s (392 irreducible k-points) on 4 vCPUs (Intel Xeon), summing to 10 s.", "Together these used 45 vCPU-minutes."]}}